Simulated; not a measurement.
{"material": "Fd-3m LaRu₂(110) on F-43m ScPdSb(110)", "family": "metals on semiconductors and insulators", "design": {"substrate": "ScPdSb", "film": "LaRu2", "fit": 1}, "method": "One abrupt interface between two stoichiometric slabs in vacuum, at 0 K, with the film strained to the substrate. Indices are on the axes of each space group's standard setting. Each crystal was relaxed beforehand in r²SCAN+rVV10 in VASP. The learned potential PET-MAD ranked its faces and endings, and with D3 chose the arrangement, and but for magnetic metals and some other magnets set the film's thinning and inner displacements and each slab's far face, which DFT holds as they are. r²SCAN+rVV10 in our DFT code (PAW, 480 eV, dipole correction) relaxed up to 6 Å on each side of the interface, and the same atoms of each slab alone, for up to three pairs of endings. The values are those of the pair with the highest work of separation less the cost of its two cuts, which is the potential's less what the bare slabs gain in DFT. Band edges are those of the unstrained bulk crystals in HSE06, plus any spin–orbit shift from r²SCAN in VASP, lined up by the atoms' potentials in each slab's middle, and followed to the interface along any field there.", "check_against_measurements": {"summary": "The barriers were compared with published measurements on 249 pairs, whatever face was measured and with a pair's two barriers related by its measured gap, and were 0.45 eV off for electrons and 0.53 for holes (root mean square), with the largest misses on wide gaps. Their differences between two substrates under one metal beat predicting none, though for electrons only narrowly without the gaps of over 5 eV, but those between two metals on one substrate didn't: they were 0.44 eV off against 0.38, though 70% of those measured at 0.2 eV or more had the right sign. The works were compared with those of 62 pairs, mostly from liquid drops on ceramics or glass and then raised by 28% (the median by which the solid metals' calculated surface energies exceed their liquids' measured surface tensions), and were 0.76 J/m² too high on average, most of all on nitrides, SiC and diamond, and their differences were worse than predicting none (1.04 against 0.54 J/m²). The dipole is unchecked. Where two metals' barriers were calculated to differ by 0.65 eV or more, the measured difference was typically a third of that, so a ranking of metals is the calculation's, and may not hold in real contacts. The 25 electron barriers that were calculated at 0.6 eV or less, with 1.5 eV or more for holes, were 0.5 eV too low on average. About a fifth of the library was added after this comparison: most of its magnets, ordered alloys and semimetals, every crystal of over 24 atoms, and those with Pr, Nd or a noble gas. Eleven electron barriers with those metals, seven of them Cr's, were then 0.77 eV off, or 0.43 without Cr on BN, which was 2.2 eV too low. Three more were stopped unfinished.", "properties": {"electron barrier": {"bar": "missed, with an error in a change of substrate of 0.63 eV, against a bar of 0.40 and 1.31 for predicting no change", "least_change_taken_as_resolved": "0.65 eV"}, "hole barrier": {"bar": "missed, with an error in a change of substrate of 0.80 eV, against a bar of 0.40 and 1.71 for predicting no change", "least_change_taken_as_resolved": "0.8 eV"}}, "failed": {"a barrier's change between two metals on one substrate": "an error of 0.44 eV, against a bar of 0.40 and 0.38 for predicting no change", "work of separation": "an error in a change of 1.04 J/m², against a bar of 0.45 and 0.54 for predicting no change"}}, "known_limit": "Against measurements of liquid metals on crystals with a gap, this method's works of separation did worse than predicting no change. They are those of ideal, clean faces, and can be many times the measured ones, above all on diamond, SiC and nitrides. Our DFT code often warns that a k-mesh, which is shifted off Γ, lacks the crystal's symmetry. For 107 bulk crystals with that warning, the HSE06 gaps were within 0.1 eV of VASP's. Its effect on the slabs is untested.", "warnings": ["Nothing tests how far the two crystals would react in time, or whether this interface could be grown. Other faces, endings or oxygen contents can give very different values."], "caution": "Some of these results are doubtful; see the notes after them.", "substrate": {"formula": "ScPdSb", "space_group": "F-43m", "lattice_lengths_A": [6.328, 6.328, 6.328], "face": "(110)", "cells_in_the_ending": 1, "outer_planes_before_relaxing": "ScPdSb, ScPdSb at 2.2 Å", "on_the_relaxed_bare_face": "each element's outermost atom lies at a depth of 0.0 Å for Sb, 0.3 Å for Sc and 0.3 Å for Pd", "hse06_gap_eV": 0.4, "r2scan_rvv10_gap_without_spin_orbit_coupling_eV": 0.33, "spin_orbit_coupling_included": true, "bare_ionisation_energy_eV": 3.99, "bare_electron_affinity_eV": 3.59}, "film": {"formula": "LaRu2", "space_group": "Fd-3m", "lattice_lengths_A": [7.657, 7.657, 7.657], "face": "(110)", "cells_in_the_ending": 1, "outer_planes_before_relaxing": "Ru₂, La₂Ru₂ at 1.4 Å, Ru₂ at 2.7 Å", "on_the_relaxed_bare_face": "each element's outermost atom lies at a depth of 0.0 Å for Ru and 0.4 Å for La", "note": "The lattice lengths are the unstrained crystal's, and the bare levels the strained film's.", "bare_work_function_eV": 3.61}, "fit": "2 cells of LaRu₂(110) on 3 of ScPdSb(110), with [001] along [1-1-2], in 84.9 Å² and 150 atoms; the film is strained by +1.2% and +1.2% in the plane and −2.5% along its normal", "values": {"electron_barrier_eV": 0.43, "hole_barrier_eV": -0.03, "work_of_separation_J_per_m2": 2.63, "shortest_distance_across_A": 2.47, "interface_dipole_eV": -0.41}, "standard_errors": {"work_of_separation_J_per_m2": 0.07, "electron_barrier_eV": 0.2, "hole_barrier_eV": 0.2, "interface_dipole_eV": 0.2, "shortest_distance_across_A": 0.04}, "definitions": {"electron_barrier_eV": "The substrate's conduction edge less the Fermi level.", "hole_barrier_eV": "The Fermi level less the substrate's valence edge.", "work_of_separation_J_per_m2": "The energy to part the interface into two relaxed slabs, with the film still strained.", "shortest_distance_across_A": "The shortest distance between an atom of the substrate and one of the film.", "interface_dipole_eV": "How far joining raises the film's levels against the substrate's, from where a common vacuum level puts them.", "standard_errors": "Rough allowances for tied endings, a field in a slab, charge in r²SCAN's bands or a semimetal's gap on the k-mesh. They aren't statistical, and leave out the method's own error."}, "search": ["the learned potential PET-MAD, with D3's dispersion, relaxed 32 placings of 3 pairs of endings, and has a work of separation of 2.65 J/m² for this one", "ScPdSb ends, before relaxing and in one cell of its face, in ScPdSb, ScPdSb at 2.2 Å", "LaRu₂ ends, before relaxing and in one cell of its face, in Ru₂, La₂Ru₂ at 1.4 Å, Ru₂ at 2.7 Å"], "other_endings": ["in the same DFT with LaRu₂ ending in Ru, La₂Ru₂ at 1.4 Å, Ru₂ at 2.7 Å (the cut goes through a plane of Ru₂, and leaves it partly filled, with Ru), which ranks 0.04 J/m² behind: electron barrier 0.44 eV, hole barrier −0.04 eV, dipole −0.45 eV and work of separation 2.48 J/m², with a bare work function of 3.57 eV for LaRu₂ and Ru–Sc nearest across (its joined cell's furthest atom, of Ru, moved 1.20 Å; less sure, for charge in r²SCAN's own bands, a negative barrier, a rearranged joined cell and a rearranged bare slab)", "in the same DFT with LaRu₂ ending in La₂Ru₂, Ru₂ at 1.4 Å, La₂Ru₂ at 2.7 Å, which ranks 0.26 J/m² behind: electron barrier 0.45 eV, hole barrier −0.05 eV, dipole −1.32 eV and work of separation 2.32 J/m², with a bare work function of 2.71 eV for LaRu₂ and Ru–Sc nearest across (its joined cell's furthest atom, of Sb, moved 0.77 Å; less sure, for charge in r²SCAN's own bands and a negative barrier)", "another pair of endings ties with the first, in this ranking or in the potential's alone, so its values could have come first"], "bonding": "shortest distance across 2.47 Å (Ru–Sc, the film's atom first); contacts within 1.17 times their covalent radii and 0.7 Å of both atoms' shortest: Ru–Sc 5.9 per nm² at 2.47–2.93 Å, Ru–Sb 7.1 per nm² at 2.66–3.17 Å, Ru–Pd 5.9 per nm² at 2.84–3.19 Å, La–Pd 4.7 per nm² at 3.08–3.48 Å", "structure": {"cell_A": [[4.475, 6.328, 0.0], [-8.949, 6.328, 0.0], [0.0, 0.0, 48.0]], "symbols": "Sc Pd Sb Sc Pd Sb Sc Pd Sb Sc Pd Sb Sc Pd Sb Sc Pd Sb Sc Pd Sb Sc Pd Sb Sc Pd Sb Sc Pd Sb Sc Pd Sb Sc Pd Sb Sc Pd Sb Sc Pd Sb Sc Pd Sb Sc Pd Sb Sc Pd Sb Sc Pd Sb Sc Pd Sb Sc Pd Sb Sc Pd Sb Sc Pd Sb Sc Pd Sb Sc Pd Sb Sc Pd Sb Sc Pd Sb Sc Pd Sb Sc Pd Sb Sc Pd Sb Sc Pd Sb La La Ru Ru Ru Ru La La Ru Ru Ru Ru La La Ru Ru Ru Ru La La Ru Ru Ru Ru La La Ru Ru Ru Ru La La Ru Ru Ru Ru La La Ru Ru Ru Ru La La Ru Ru Ru Ru La La Ru Ru Ru Ru La La Ru Ru Ru Ru", "substrate_atoms": 90, "positions_from_the_learned_potential_A": [[-2.23, 9.43, 7.2], [-4.47, 7.83, 7.18], [-2.23, 6.23, 6.92], [-4.47, 6.32, 9.28], [-2.24, 11.07, 9.34], [-4.47, 9.5, 9.3], [-2.24, 9.49, 11.54], [-4.47, 7.91, 11.54], [-2.24, 6.33, 11.54], [-4.47, 6.33, 13.78], [-2.24, 11.07, 13.78], [-4.47, 9.49, 13.78], [-2.24, 9.49, 16.02], [-4.47, 7.91, 16.02], [-2.24, 6.33, 16.02], [-4.47, 6.33, 18.26], [-6.71, 4.75, 18.26], [-4.47, 9.49, 18.26], [-2.24, 9.49, 20.49], [-4.47, 7.91, 20.49], [-2.24, 6.33, 20.49], [-4.47, 6.31, 22.7], [-2.24, 11.06, 22.72], [-4.49, 9.5, 22.7], [-2.24, 9.45, 24.94], [-4.49, 7.9, 24.87], [-2.17, 6.35, 24.97], [-4.49, 6.21, 26.91], [-2.33, 10.84, 27.19], [-4.57, 9.36, 27.26], [-6.71, 9.43, 7.2], [0.01, 1.5, 7.18], [-6.7, 6.23, 6.92], [-4.47, 12.65, 9.28], [2.24, 4.74, 9.34], [0.0, 3.17, 9.3], [2.24, 3.16, 11.54], [-0.0, 1.58, 11.54], [-6.71, 6.33, 11.54], [-8.95, 6.33, 13.78], [2.24, 4.75, 13.78], [0.0, 3.16, 13.78], [2.24, 3.16, 16.02], [0.0, 1.58, 16.02], [-6.71, 6.33, 16.02], [0.0, 0.0, 18.26], [2.24, 4.75, 18.26], [0.0, 3.16, 18.26], [-6.71, 9.49, 20.49], [0.0, 1.58, 20.49], [-6.71, 6.33, 20.49], [-4.49, 12.63, 22.7], [2.22, 4.75, 22.74], [0.0, 3.17, 22.7], [-6.71, 9.48, 24.95], [-0.01, 1.52, 24.85], [-6.75, 6.27, 24.96], [-4.53, 12.54, 27.12], [2.19, 4.69, 27.31], [0.0, 3.02, 27.08], [-2.23, 3.11, 7.2], [0.01, 7.83, 7.18], [2.25, 6.23, 6.92], [0.0, 6.32, 9.28], [-2.24, 4.74, 9.34], [-4.47, 3.17, 9.3], [-2.24, 3.16, 11.54], [0.0, 7.91, 11.54], [2.24, 6.33, 11.54], [0.0, 6.33, 13.78], [-2.24, 4.75, 13.78], [-4.47, 3.16, 13.78], [-2.24, 3.16, 16.02], [0.0, 7.91, 16.02], [2.24, 6.33, 16.02], [-0.0, 6.33, 18.26], [-2.24, 4.75, 18.26], [-4.47, 3.16, 18.26], [-2.24, 3.16, 20.49], [0.0, 7.91, 20.49], [2.24, 6.33, 20.49], [0.01, 6.34, 22.74], [-2.23, 4.76, 22.73], [-4.46, 3.18, 22.72], [-2.22, 3.18, 24.94], [0.03, 7.95, 24.96], [2.2, 6.29, 25.01], [0.1, 6.58, 27.4], [-2.09, 4.79, 27.19], [-4.38, 3.26, 27.2], [-2.5, 6.31, 41.08], [-6.43, 5.51, 41.02], [-4.45, 10.54, 40.61], [-2.19, 9.03, 40.61], [-4.45, 8.26, 39.46], [-4.49, 3.45, 39.47], [-2.77, 10.64, 38.06], [-1.69, 7.42, 38.07], [-4.45, 5.84, 38.47], [-6.69, 7.45, 38.46], [-4.45, 3.55, 36.88], [-4.53, 8.19, 36.88], [-2.82, 5.88, 35.58], [-6.17, 5.89, 35.58], [-4.5, 10.62, 35.58], [-2.26, 9.05, 35.58], [-4.5, 8.25, 34.26], [-4.5, 3.51, 34.26], [-2.79, 10.63, 32.83], [-1.65, 7.48, 32.92], [-4.41, 5.77, 32.8], [-6.8, 7.5, 32.83], [-4.42, 3.54, 31.6], [-4.55, 8.01, 31.79], [-2.67, 6.08, 29.94], [-6.34, 5.75, 29.94], [-4.63, 11.36, 29.79], [-3.4, 9.33, 30.01], [-4.84, 7.46, 29.1], [-1.08, 9.1, 29.56], [1.97, 3.15, 41.08], [-1.96, 2.34, 41.02], [0.02, 7.38, 40.61], [2.29, 5.87, 40.61], [0.03, 5.09, 39.46], [-0.01, 0.29, 39.47], [1.7, 7.48, 38.06], [2.78, 4.26, 38.07], [0.03, 2.68, 38.47], [-2.22, 4.29, 38.46], [0.03, 0.39, 36.88], [-0.05, 5.03, 36.88], [1.65, 2.71, 35.58], [-1.7, 2.72, 35.58], [-0.03, 7.46, 35.58], [2.22, 5.88, 35.58], [-0.02, 5.09, 34.26], [-0.02, 0.34, 34.26], [1.76, 7.49, 32.92], [2.8, 4.34, 32.82], [0.1, 2.73, 32.82], [-2.24, 4.35, 32.83], [0.03, 0.37, 31.65], [-0.12, 4.89, 31.63], [1.94, 2.81, 29.91], [-2.18, 2.79, 29.85], [0.05, 7.19, 30.36], [2.13, 6.01, 29.96], [0.0, 4.74, 29.15], [-0.21, 1.31, 29.16]], "relaxed_positions_A": [[-2.23, 9.43, 7.2], [-4.47, 7.83, 7.18], [-2.23, 6.23, 6.92], [-4.47, 6.32, 9.28], [-2.24, 11.07, 9.34], [-4.47, 9.5, 9.3], [-2.24, 9.49, 11.54], [-4.47, 7.91, 11.54], [-2.24, 6.33, 11.54], [-4.47, 6.33, 13.78], [-2.24, 11.07, 13.78], [-4.47, 9.49, 13.78], [-2.24, 9.49, 16.02], [-4.47, 7.91, 16.02], [-2.24, 6.33, 16.02], [-4.47, 6.33, 18.26], [-6.71, 4.75, 18.26], [-4.47, 9.49, 18.26], [-2.24, 9.49, 20.49], [-4.47, 7.91, 20.49], [-2.24, 6.33, 20.49], [-4.47, 6.32, 22.72], [-2.23, 11.06, 22.72], [-4.49, 9.5, 22.71], [-2.25, 9.45, 24.94], [-4.48, 7.9, 24.89], [-2.16, 6.34, 24.98], [-4.48, 6.18, 26.93], [-2.32, 10.81, 27.14], [-4.58, 9.31, 27.31], [-6.71, 9.43, 7.2], [0.01, 1.5, 7.18], [-6.7, 6.23, 6.92], [-4.47, 12.65, 9.28], [2.24, 4.74, 9.34], [0.0, 3.17, 9.3], [2.24, 3.16, 11.54], [0.0, 1.58, 11.54], [-6.71, 6.33, 11.54], [-8.95, 6.33, 13.78], [2.24, 4.75, 13.78], [0.0, 3.16, 13.78], [2.24, 3.16, 16.02], [0.0, 1.58, 16.02], [-6.71, 6.33, 16.02], [0.0, 0.0, 18.26], [2.24, 4.75, 18.26], [0.0, 3.16, 18.26], [-6.71, 9.49, 20.49], [0.0, 1.58, 20.49], [-6.71, 6.33, 20.49], [-4.49, 12.63, 22.7], [2.22, 4.75, 22.74], [-0.0, 3.17, 22.71], [-6.73, 9.49, 25.0], [-0.02, 1.52, 24.85], [-6.75, 6.28, 24.97], [-4.54, 12.47, 27.09], [2.21, 4.64, 27.35], [-0.01, 2.95, 27.14], [-2.23, 3.11, 7.2], [0.01, 7.83, 7.18], [2.25, 6.23, 6.92], [0.0, 6.32, 9.28], [-2.24, 4.74, 9.34], [-4.47, 3.17, 9.3], [-2.24, 3.16, 11.54], [0.0, 7.91, 11.54], [2.24, 6.33, 11.54], [0.0, 6.33, 13.78], [-2.24, 4.75, 13.78], [-4.47, 3.16, 13.78], [-2.24, 3.16, 16.02], [0.0, 7.91, 16.02], [2.24, 6.33, 16.02], [0.0, 6.33, 18.26], [-2.24, 4.75, 18.26], [-4.47, 3.16, 18.26], [-2.24, 3.16, 20.49], [0.0, 7.91, 20.49], [2.24, 6.33, 20.49], [0.01, 6.35, 22.74], [-2.22, 4.76, 22.73], [-4.46, 3.17, 22.72], [-2.21, 3.17, 24.96], [0.03, 7.96, 24.95], [2.19, 6.28, 25.03], [0.13, 6.59, 27.47], [-2.11, 4.76, 27.17], [-4.37, 3.24, 27.22], [-2.45, 6.38, 41.06], [-6.38, 5.57, 41.0], [-4.4, 10.61, 40.58], [-2.13, 9.1, 40.59], [-4.4, 8.32, 39.43], [-4.44, 3.52, 39.45], [-2.72, 10.71, 38.04], [-1.64, 7.49, 38.04], [-4.4, 5.91, 38.44], [-6.64, 7.52, 38.43], [-4.4, 3.62, 36.86], [-4.48, 8.26, 36.85], [-2.77, 5.94, 35.55], [-6.12, 5.95, 35.55], [-4.45, 10.69, 35.55], [-2.21, 9.11, 35.55], [-4.45, 8.32, 34.23], [-4.44, 3.57, 34.23], [-2.72, 10.65, 32.85], [-1.58, 7.52, 32.93], [-4.35, 5.79, 32.76], [-6.82, 7.55, 32.72], [-4.43, 3.59, 31.53], [-4.53, 8.05, 31.81], [-2.66, 5.98, 30.03], [-6.38, 5.77, 29.9], [-4.69, 11.31, 29.77], [-3.45, 9.33, 29.92], [-4.76, 7.33, 29.16], [-1.11, 9.14, 29.54], [2.02, 3.21, 41.06], [-1.91, 2.41, 41.0], [0.07, 7.45, 40.58], [2.34, 5.94, 40.59], [0.08, 5.16, 39.43], [0.04, 0.36, 39.45], [1.75, 7.54, 38.04], [2.83, 4.33, 38.04], [0.08, 2.74, 38.44], [-2.17, 4.36, 38.43], [0.08, 0.45, 36.86], [-0.0, 5.09, 36.85], [1.7, 2.78, 35.55], [-1.65, 2.79, 35.55], [0.02, 7.52, 35.55], [2.27, 5.95, 35.55], [0.03, 5.16, 34.23], [0.03, 0.41, 34.23], [1.78, 7.53, 32.97], [2.89, 4.37, 32.86], [0.15, 2.77, 32.8], [-2.23, 4.39, 32.82], [0.08, 0.32, 31.6], [0.0, 4.9, 31.67], [1.88, 2.79, 29.95], [-2.14, 2.69, 29.97], [-0.02, 7.22, 30.3], [2.06, 5.92, 30.06], [-0.04, 4.76, 29.12], [-0.24, 1.2, 29.13]], "largest_force_eV_per_A": 0.025}, "notes_on_the_results": {"warnings": ["The Fermi level has reached r²SCAN's own valence band, whose carriers hold it back, so the barriers are less sure. The edges are read just behind the relaxed atoms.", "A negative barrier's size isn't reliable, since the edges were corrected after the charge had settled, and the k-mesh misses the band's extremum. It means that there is little or no barrier, and that the other is about the gap.", "The joined cell has rearranged, moving an atom of Ru in LaRu₂ by 1.5 Å, and another search could end elsewhere."]}, "run_times": ["structure search with the learned potential PET-MAD and D3 (150 atoms): 342 s on 16 vCPUs (AMD EPYC).", "r²SCAN+rVV10 potentials and edges of a bulk crystal in our DFT code (3 atoms): 10 s on 16 vCPUs (Intel Xeon).", "HSE06 band edges of a bulk crystal in our DFT code (3 atoms): 9 s on 16 vCPUs (AMD EPYC).", "r²SCAN+rVV10 relaxation of a slab in our DFT code, 7 runs (60 to 150 atoms): 50 to 2,503 s each on 16 vCPUs (AMD EPYC, Intel Xeon).", "r²SCAN+rVV10 single point of a slab in our DFT code, 3 runs (150 atoms): 279 to 432 s each on 60 vCPUs (AMD EPYC, Intel Xeon).", "r²SCAN+rVV10 single point of a slab in our DFT code, 4 runs (60 to 90 atoms): 92 to 204 s each on 16 vCPUs (Intel Xeon)."]}